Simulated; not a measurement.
{"formula": "Ta2S8I", "space_group": "I422", "property": "orbital make-up of the electronic states", "method": {"name": "r²SCAN+rVV10, with Löwdin's projections of the states", "program": "our DFT code", "known_error": "In our tests on 61 crystals, our DFT code and VASP agreed within 0.05 eV on a centre and 1 point on a share nine times in ten, but another choice of orbitals often changes a share by 10 to 60% of itself, and typically moves a centre by 0.1 eV, or by 0.3 for an early metal's d and 0.7 for a metal's p."}, "notes": ["Our DFT code projects the states on free atoms' orbitals, made orthogonal by Löwdin's method, and our own script averages over energy, so counts and shares are approximate.", "A shell's centre is the mean energy of the middle 80% of its filled states, over all its element's atoms, and its marks are the means around their 10% and 90% points. Its count includes its share of the bonds, so a formally empty shell has one too.", "Energies are from the Fermi level, and states are counted down to −17 eV. A shell may have gaps between its marks, so its centre is a mean and needn't be a level. Weight in a distant band can pull a mark far out, and the centre too.", "Densities of states are of both spins, and are converged to about 5%, except beside narrow peaks and in dips. Those at the Fermi level are averaged over about 0.1 eV, so beside a steep edge they take in its tail.", "The rest of the states lies in shells that aren't named, such as most elements' outer s, or in no orbital, as between the atoms. Most metals' empty p shells aren't projected on, so their neighbours' counts and shares take in part of that weight.", "These states are calculated without spin–orbit coupling, which would split I 5p and Ta 5d."], "caution": "The crystal's structure or ground state is in some doubt; see the notes after the results.", "structure": {"cell": {"a": 9.141, "c": 12.369}, "sites": [["Ta", "4c", 0, 0.5, 0], ["Ta", "4d", 0, 0.5, 0.25], ["S", "16k", 0.0385, 0.2884, 0.37], ["S", "16k", 0.1262, 0.3225, 0.8799], ["I", "4e", 0, 0, 0.1556]], "relaxed_in": "r²SCAN+rVV10", "starting_structure": "a guess, made by putting other elements into another crystal's structure, and relaxing or resizing it with learned potentials"}, "values": {"filled_shells": {"Ta 5d": {"electrons_per_atom": 3.8, "centre_eV": null, "lower_mark_eV": null, "upper_mark_eV": -1.1}, "S 3p": {"electrons_per_atom": 4.2, "centre_eV": null, "lower_mark_eV": null, "upper_mark_eV": -1.7}, "I 5p": {"electrons_per_atom": 5.4, "centre_eV": -1.16, "lower_mark_eV": -3.3, "upper_mark_eV": -0.3}}, "states_at_the_fermi_level_per_eV_per_atom": 0.07, "mean_states_per_eV_per_atom_in_ranges_from_the_fermi_level": {"−1.5 to 0 eV": 0.43, "−0.3 to 0 eV": 0.27, "0 to 0.3 eV": 0.08, "0 to 1.5 eV": 0.079}, "shares_at_the_fermi_level_percent": {"Ta 5d": 48, "S 3p": 35, "I 5p": 13, "the rest": 4}, "states_at_the_fermi_level_per_eV_per_atom_of_its_element": {"Ta 5d": 0.19, "S 3p": 0.034, "I 5p": 0.1}}, "ground_state": {"method": "r²SCAN+rVV10", "program": "our DFT code", "energy_above_hull_meV_per_atom": 21, "magnetic_order": "none"}, "notes_on_the_results": {"notes": ["Part of Ta 5d lies far down, among the s bands, which pull its lower mark down to −11.8 eV, and can pull its centre too, which comes out at −4.17 eV, so neither is given as a value.", "Part of S 3p lies far down, among the s bands, which pull its lower mark down to −7.4 eV, and can pull its centre too, which comes out at −4.06 eV, so neither is given as a value.", "Within 1.5 eV of the Fermi level the density of states, per eV and atom and averaged over about 0.1 eV, is highest (0.69) at −0.80 eV. Within 1.5 eV of the Fermi level it is lowest (0.033) at +1.15 eV.", "The remaining notes are on the crystal's structure and ground state.", "The ground state's bands, in r²SCAN+rVV10, touch or overlap only slightly, and that functional can close a real gap."]}, "run_times": {"this_property": ["Our DFT code, r²SCAN+rVV10 single point with density of states (22 atoms, 6×6×6 k-mesh, 10×10×10 k-mesh for the density of states): 2.2 min on 16 vCPUs (Intel Xeon)."]}}